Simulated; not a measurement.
{"formula": "K3LuGe2O7", "space_group": "P6_3/mmc", "property": "effective masses", "method": {"name": "r²SCAN without spin–orbit coupling or phonons, as the bare bands' conductivity masses, averaged over each edge's carriers at 300 K", "program": "The DFT code and BoltzTraP2 26.3.1", "known_error": "We have no test on bands as narrow as its holes', whose masses depend strongly on the functional, and whose real carriers often hop as small polarons, while in our tests the electrons' masses of 12 semiconductors were 8% off HSE06's."}, "notes": ["A carrier's mass is the harmonic mean over directions.", "The distance to the next band is the least at one k-point, among the states within 0.1 eV of the edge.", "r²SCAN puts lutetium's filled 4f level too high, so it may form the valence top here or mix into it, where a real crystal's doesn't.", "Values are capped at 50 mₑ. A heavier mass is only rough, and the interpolation's noise can make it far too light.", "The remaining notes are on the crystal's structure and ground state.", "The gap in r²SCAN is typically 20 to 30% too narrow, by our tests."], "structure": {"cell": {"a": 5.875, "c": 14.593}, "sites": [["K", "2b", 0, 0, 0.25], ["K", "4f", "1/3", "2/3", 0.5857], ["Lu", "2a", 0, 0, 0], ["Ge", "4f", "1/3", "2/3", 0.1289], ["O", "2c", "1/3", "2/3", 0.25], ["O", "12k", 0.1709, 0.3418, 0.0923]], "relaxed_in": "r²SCAN", "starting_structure": "a guess, made by putting other elements into another crystal's structure, and relaxing or resizing it with learned potentials"}, "values": {"electron_mass_mₑ": 0.51, "electron_masses_by_direction_mₑ": {"in the ab plane": 0.54, "along c": 0.46}, "electron_density_of_states_mass_mₑ": 0.5, "effective_density_of_conduction_states_at_300_K_per_cm3": 8.9e+18, "conduction_bottom_at": "Γ", "distance_to_the_next_conduction_band_eV": 0.56, "hole_mass_mₑ": 3.2, "hole_masses_by_direction_mₑ": {"in the ab plane": 2.1, "along c": "over 50"}, "hole_density_of_states_mass_mₑ": 4.8, "effective_density_of_valence_states_at_300_K_per_cm3": 2.6e+20, "valence_top_at": "Γ", "distance_to_the_next_valence_band_eV": 0.0}, "ground_state": {"method": "r²SCAN", "program": "dft", "energy_above_hull_meV_per_atom": 0, "magnetic_order": "none"}, "notes_on_the_results": {"notes": ["Holes, whose edge lies at Γ: 2.15 mₑ in the ab plane and over 92 along c, with a harmonic mean of 3.19. Their density-of-states mass, with all bands and valleys, is 4.79 mₑ. Two bands meet at the edge, to within 5 meV."]}, "run_times": {"this_property": ["r²SCAN single point with band energies (26 atoms, 32 k-points, bands at 16 k-points): 34 s on 4 vCPUs (Intel Xeon).", "r²SCAN single point with band energies, 5 runs (26 atoms, 32 k-points): from 8 s (bands at 20 k-points) to 29 s (bands at 78 k-points) on 16 vCPUs, summing to 1.7 min.", "BoltzTraP2, band interpolation and Boltzmann transport (26 atoms, 15 bands, 135 irreducible k-points): 15 s on 4 vCPUs (AMD EPYC).", "Together these used 30 vCPU-minutes."]}}